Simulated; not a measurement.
{"subject": "Diffusion of Si along the Σ3 (110) twist boundary of Mo (bcc)", "series": ["Solutes and the host's own atoms diffusing along the Σ3 (110) twist boundary of Mo (bcc), in which the moving element changes", "Diffusion of Si along grain boundaries of Mo (bcc), in which the boundary changes", "Diffusion of Si along the Σ3 (110) twist boundary of metals, in which the host changes"], "method": "Plane-wave PAW r²SCAN, at a cutoff of 450 eV, with no spin–orbit coupling, zero-point energy, tunnelling or entropy. The periodic cell has 156 sites and one defect, 9.5 Å from its images. Its size is fixed, as are the atoms at its second boundary, 15.6 Å away on one side and 13.5 Å on the other side. The perfect crystal's cell has 128 sites, and meshes that are about as dense. A learned potential proposed the defect's forms and the hops between them, some of several atoms at once, within about 4.5 Å of the boundary. An optimiser of ours then relaxed on r²SCAN's forces the forms that might be lowest, and the forms and saddles of the lowest routes, aiming at 0.03 eV/Å, on 4 k-points and with a Gaussian smearing of 0.25 eV. Those runs had no spin. It passed by those of the host's hops that the potential, corrected by the case's DFT results, put about 0.3 eV or more under their route's top. For some lesser hop it found only a path that stays under the route's top, and no saddle. Hops in which atoms pass from site to site in a ring round the cell were left out. Each relaxed hop was traced from end to end, in steps that move no atom by more than about 1 Å, so a short one may have no points but its ends and its top. No frequencies were calculated. Each energy is a single point on 23 k-points, with a search for lower electronic states, extrapolated from a smearing of 0.15 eV. There the program solves a few k-points and interpolates to the rest, and the search's trials take a coarser mesh. The other methods are such single points on r²SCAN's deciding structures, on 23 k-points, scaled to their own volume of Mo: PBEsol (300 eV, lengths × 0.9932) and RPBE (300 eV, lengths × 1.008). Lengths, charges and moments are r²SCAN's. A route is a chain of hops that carries Si on without end, at least partly along the named direction, and its migration barrier is its highest point over that defect's lowest form. A guest and its vacancy or extra atom travel together, within about half the cell's width, so routes on which they part are left out. Each activation energy counts from the lowest state in its own cell, so where the boundary binds the mover it can have a higher one than the crystal and still carry more. An activation energy adds the cost of forming that defect from the lowest state of Si in the same cell, with the host's atoms taken from or given to the perfect crystal.", "known_errors": "In random cases without a gap, a second search, twice as hard and on another potential, changed the easiest direction's value by 0.03 eV on average (2% of the mean value), and by over 0.1 eV in 4 of 32, and the other direction's by 0.02 eV on average (1% of the mean value), and by over 0.1 eV in 3 of 32. In tests, mostly of metals' grain boundaries, a new search in a cell of about twice the area changed the easiest direction's value by 0.15 eV on average (8% of the mean value), and by over 0.1 eV in 7 of 12, and the other direction's by 0.13 eV on average (6% of the mean value), and by over 0.1 eV in 3 of 11. One ordered boundary or interface at 0 K isn't a real one, which is more disordered and has many routes.", "lab_check": "This sort missed its lab check, of activation energies in metals. Differences between guests in one metal were off by 0.41 eV, or 148% of their measured size. Differences between metals' self-diffusion were off by 0.50 eV, or 54% of their measured size. Most guests' measurements are of the triple product, which includes segregation, and were compared with the route's top over the guest in the perfect crystal. The median of three of our higher-energy boundaries stood for a polycrystal. Each was taken in its easiest direction, though a real polycrystal needs the harder ones too.", "clean_boundary": {"method": "r²SCAN", "crystal": "bcc", "sigma": 3, "disorientation_deg": 60.0, "energy_J_m2": 0.673, "excess_volume_A": 0.07, "work_of_separation_J_m2": 5.39, "roomiest_hole_radius_A": 1.93, "roomiest_hole_radius_in_the_bulk_A": 1.76, "repeat_in_coincidence_cells": 1, "found_by": "A search of 2,604 trials on interatomic potentials, ranked by the learned PET-MAD, varied the grains' slide, the boundary's number of atoms and its repeat, at the crystal's composition. r²SCAN relaxed the lowest candidates, and this is the lowest of those that ended soundly, or the simplest that ties with it."}, "in_the_perfect_crystal": [{"defect": "Si on a site", "searched": {"PET-MAD": {"starts": 5, "forms": 1}, "r²SCAN": {"forms": 1}}, "forms": [{"form": "A", "Si": {"neighbours_A": {"Mo": [2.73, 2.74, 2.74, 2.74, 2.74, 2.74, 2.74, 2.74, 3.11, 3.11, 3.11, 3.11, 3.11, 3.11]}, "next_atom_beyond_those_A": 4.46, "Voronoi_volume_A3": 15.6, "from_the_nearest_Mo_site_A": 0.0, "Bader_charge_e": -0.56}, "over_the_lowest_form_eV": {"r²SCAN": 0.0}}], "lowest_form_over_the_lowest_state_of_Si_here_eV": {"r²SCAN": 0.0, "PBEsol": 0.0, "RPBE": 0.0}}, {"defect": "Si in place of Mo, with one Mo vacancy", "searched": {"PET-MAD": {"starts": 25, "forms": 6, "paths": 15}, "r²SCAN": {"forms": 2, "paths": 2}}, "forms": [{"form": "A", "Si": {"neighbours_A": {"Mo": [2.7, 2.7, 2.7, 2.76, 2.76, 2.76, 2.83, 3.02, 3.02, 3.02, 3.18, 3.18, 3.18]}, "next_atom_beyond_those_A": 4.35, "Voronoi_volume_A3": 17.2, "from_the_nearest_Mo_site_A": 0.11, "Bader_charge_e": -0.55}, "emptiest_Mo_site_before_it_was_emptied": {"neighbours_A": {"Mo": [2.73, 2.73, 2.73, 2.73, 2.73, 2.73, 2.73, 2.73, 3.15, 3.15, 3.15, 3.15, 3.15, 3.15]}, "next_atom_beyond_those_A": 4.46, "Voronoi_volume_A3": 15.6}, "nearest_atom_to_that_site_now_A": 2.62, "Si_to_that_A": 2.62, "over_the_lowest_form_eV": {"r²SCAN": 0.0}}, {"form": "B", "Si": {"neighbours_A": {"Mo": [2.72, 2.72, 2.72, 2.72, 2.74, 2.74, 2.74, 2.74, 3.1, 3.1, 3.1, 3.1, 3.13]}, "next_atom_beyond_those_A": 4.42, "Voronoi_volume_A3": 15.8, "from_the_nearest_Mo_site_A": 0.01, "Bader_charge_e": -0.62}, "emptiest_Mo_site_before_it_was_emptied": {"neighbours_A": {"Mo": [2.73, 2.73, 2.73, 2.73, 2.73, 2.73, 2.73, 2.73, 3.15, 3.15, 3.15, 3.15, 3.15, 3.15]}, "next_atom_beyond_those_A": 4.46, "Voronoi_volume_A3": 15.6}, "nearest_atom_to_that_site_now_A": 2.71, "Si_to_that_A": 3.14, "over_the_lowest_form_eV": {"r²SCAN": 0.19}}], "lowest_form_over_the_lowest_state_of_Si_here_eV": {"r²SCAN": 2.87, "PBEsol": 2.83, "RPBE": 2.6}, "main_hops": [{"hop": 1, "between_forms": ["A", "A"], "atoms_that_move_A": [["Si", 2.51]], "Si_at_the_top": {"neighbours_A": {"Mo": [2.61, 2.61, 2.61, 2.61, 2.61, 2.61]}, "next_atom_beyond_those_A": 3.41, "Voronoi_volume_A3": 18.9, "Bader_charge_e": -0.37}, "top_over_its_two_ends_eV": {"r²SCAN": [0.58, 0.58]}, "top_over_the_lowest_form_eV": {"r²SCAN": 0.58}}, {"hop": 2, "between_forms": ["A", "B"], "atoms_that_move_A": [["Mo", 2.66]], "Mo_at_the_top": {"neighbours_A": {"Mo": [2.62, 2.62, 2.69, 2.72, 2.72], "Si": [2.66]}, "next_atom_beyond_those_A": 3.2, "Voronoi_volume_A3": 19.2, "Bader_charge_e": 0.17}, "top_over_its_two_ends_eV": {"r²SCAN": [1.37, 1.17]}, "top_over_the_lowest_form_eV": {"r²SCAN": 1.37}}], "lowest_route_in_any_direction": {"hops_in_a_repeat": 5, "repeat_A": 2.74, "highest_hop": 2, "migration_barrier_eV": {"r²SCAN": 1.37, "PBEsol": 1.24, "RPBE": 1.19}}}, {"defect": "Si as an interstitial, or on a site beside an interstitial Mo atom", "not_calculated": "The learned potential put this defect's forms, and any routes that it found, over 1 eV above another's."}], "at_the_boundary": [{"defect": "Si on a site", "searched": {"PET-MAD": {"starts": 28, "forms": 12}, "r²SCAN": {"forms": 6}}, "forms": [{"form": "A", "Si": {"height_A": 1.24, "neighbours_A": {"Mo": [2.66, 2.67, 2.68, 2.68, 2.71, 2.71, 2.79, 2.82, 2.99, 3.08, 3.09, 3.16, 3.16]}, "next_atom_beyond_those_A": 3.85, "Voronoi_volume_A3": 15.5, "from_the_nearest_Mo_site_A": 0.08, "Bader_charge_e": -0.57}, "over_the_lowest_form_eV": {"r²SCAN": 0.0}}, {"form": "B", "Si": {"height_A": 1.27, "neighbours_A": {"Mo": [2.65, 2.67, 2.68, 2.68, 2.71, 2.71, 2.8, 2.82, 3.0, 3.08, 3.08, 3.17, 3.17]}, "next_atom_beyond_those_A": 3.86, "Voronoi_volume_A3": 15.5, "from_the_nearest_Mo_site_A": 0.09, "Bader_charge_e": -0.57}, "over_the_lowest_form_eV": {"r²SCAN": 0.0}}], "lowest_form_over_the_lowest_state_of_Si_here_eV": {"r²SCAN": 0.0, "PBEsol": 0.0, "RPBE": 0.0}}, {"defect": "Si in place of Mo, with one Mo vacancy", "searched": {"PET-MAD": {"starts": 292, "forms": 290, "paths": 896}, "r²SCAN": {"forms": 27, "paths": 23, "further_tops_looked_at": 10}}, "forms": [{"form": "A", "Si": {"height_A": 1.19, "neighbours_A": {"Mo": [2.63, 2.66, 2.72, 2.74, 2.75, 2.76, 2.9, 2.95, 2.96, 2.97, 3.22, 3.26]}, "next_atom_beyond_those_A": 3.82, "Voronoi_volume_A3": 17.2, "from_the_nearest_Mo_site_A": 0.22, "Bader_charge_e": -0.57}, "emptiest_Mo_site_before_it_was_emptied": {"height_A": 1.17, "neighbours_A": {"Mo": [2.7, 2.7, 2.7, 2.71, 2.73, 2.73, 2.74, 2.77, 3.13, 3.14, 3.15, 3.16, 3.22]}, "next_atom_beyond_those_A": 3.8, "Voronoi_volume_A3": 15.8}, "nearest_atom_to_that_site_now_A": 2.48, "Si_to_that_A": 2.48, "over_the_lowest_form_eV": {"r²SCAN": 0.0}}, {"form": "B", "Si": {"height_A": 1.23, "neighbours_A": {"Mo": [2.63, 2.66, 2.72, 2.74, 2.75, 2.76, 2.9, 2.95, 2.96, 2.96, 3.21, 3.26]}, "next_atom_beyond_those_A": 3.83, "Voronoi_volume_A3": 17.2, "from_the_nearest_Mo_site_A": 0.22, "Bader_charge_e": -0.57}, "emptiest_Mo_site_before_it_was_emptied": {"height_A": 1.19, "neighbours_A": {"Mo": [2.7, 2.71, 2.71, 2.71, 2.73, 2.73, 2.74, 2.77, 3.13, 3.14, 3.15, 3.16, 3.22]}, "next_atom_beyond_those_A": 3.79, "Voronoi_volume_A3": 15.8}, "nearest_atom_to_that_site_now_A": 2.49, "Si_to_that_A": 2.49, "over_the_lowest_form_eV": {"r²SCAN": 0.01}}, {"form": "C", "Si": {"height_A": 1.23, "neighbours_A": {"Mo": [2.62, 2.66, 2.72, 2.74, 2.74, 2.76, 2.9, 2.94, 2.95, 3.01, 3.21, 3.28]}, "next_atom_beyond_those_A": 3.9, "Voronoi_volume_A3": 17.2, "from_the_nearest_Mo_site_A": 0.23, "Bader_charge_e": -0.57}, "emptiest_Mo_site_before_it_was_emptied": {"height_A": 1.19, "neighbours_A": {"Mo": [2.7, 2.7, 2.71, 2.71, 2.73, 2.73, 2.75, 2.8, 3.12, 3.14, 3.14, 3.15, 3.16]}, "next_atom_beyond_those_A": 3.8, "Voronoi_volume_A3": 15.8}, "nearest_atom_to_that_site_now_A": 2.48, "Si_to_that_A": 2.48, "over_the_lowest_form_eV": {"r²SCAN": 0.06}}, {"form": "D", "Si": {"height_A": 1.2, "neighbours_A": {"Mo": [2.64, 2.64, 2.65, 2.73, 2.81, 2.82, 2.88, 2.9, 3.04, 3.05, 3.19, 3.22]}, "next_atom_beyond_those_A": 3.66, "Voronoi_volume_A3": 17.2, "from_the_nearest_Mo_site_A": 0.15, "Bader_charge_e": -0.54}, "emptiest_Mo_site_before_it_was_emptied": {"height_A": 1.18, "neighbours_A": {"Mo": [2.7, 2.7, 2.7, 2.71, 2.73, 2.73, 2.75, 2.8, 3.12, 3.14, 3.14, 3.15, 3.16]}, "next_atom_beyond_those_A": 3.79, "Voronoi_volume_A3": 15.8}, "nearest_atom_to_that_site_now_A": 2.58, "Si_to_that_A": 2.58, "over_the_lowest_form_eV": {"r²SCAN": 0.1}}, {"form": "E", "Si": {"height_A": 1.23, "neighbours_A": {"Mo": [2.64, 2.64, 2.64, 2.73, 2.82, 2.83, 2.9, 2.9, 3.02, 3.04, 3.2, 3.22]}, "next_atom_beyond_those_A": 3.64, "Voronoi_volume_A3": 17.3, "from_the_nearest_Mo_site_A": 0.19, "Bader_charge_e": -0.54}, "emptiest_Mo_site_before_it_was_emptied": {"height_A": 1.19, "neighbours_A": {"Mo": [2.7, 2.7, 2.71, 2.71, 2.73, 2.73, 2.75, 2.8, 3.12, 3.14, 3.14, 3.15, 3.16]}, "next_atom_beyond_those_A": 3.8, "Voronoi_volume_A3": 15.8}, "nearest_atom_to_that_site_now_A": 2.55, "Si_to_that_A": 2.55, "over_the_lowest_form_eV": {"r²SCAN": 0.11}}, {"form": "F", "Si": {"height_A": 1.25, "neighbours_A": {"Mo": [2.62, 2.65, 2.72, 2.72, 2.73, 2.74, 2.88, 2.96, 2.96, 3.12, 3.27, 3.29]}, "next_atom_beyond_those_A": 3.69, "Voronoi_volume_A3": 17.3, "from_the_nearest_Mo_site_A": 0.18, "Bader_charge_e": -0.53}, "emptiest_Mo_site_before_it_was_emptied": {"height_A": 1.19, "neighbours_A": {"Mo": [2.7, 2.7, 2.71, 2.71, 2.73, 2.73, 2.75, 2.8, 3.12, 3.14, 3.14, 3.15, 3.16]}, "next_atom_beyond_those_A": 3.8, "Voronoi_volume_A3": 15.8}, "nearest_atom_to_that_site_now_A": 2.56, "Si_to_that_A": 2.56, "over_the_lowest_form_eV": {"r²SCAN": 0.13}}, {"form": "G", "Si": {"height_A": 1.17, "neighbours_A": {"Mo": [2.64, 2.67, 2.68, 2.69, 2.71, 2.73, 2.79, 2.84, 3.0, 3.01, 3.09, 3.14, 3.14]}, "next_atom_beyond_those_A": 4.03, "Voronoi_volume_A3": 15.4, "from_the_nearest_Mo_site_A": 0.11, "Bader_charge_e": -0.6}, "emptiest_Mo_site_before_it_was_emptied": {"height_A": 1.19, "neighbours_A": {"Mo": [2.7, 2.71, 2.71, 2.71, 2.73, 2.73, 2.74, 2.77, 3.13, 3.14, 3.15, 3.16, 3.22]}, "next_atom_beyond_those_A": 3.79, "Voronoi_volume_A3": 15.8}, "nearest_atom_to_that_site_now_A": 2.54, "Si_to_that_A": 3.71, "over_the_lowest_form_eV": {"r²SCAN": 0.22}}, {"form": "H", "Si": {"height_A": 1.15, "neighbours_A": {"Mo": [2.69, 2.69, 2.71, 2.72, 2.74, 2.74, 2.78, 3.05, 3.06, 3.12, 3.12, 3.12]}, "next_atom_beyond_those_A": 3.7, "Voronoi_volume_A3": 17.4, "from_the_nearest_Mo_site_A": 0.08, "Bader_charge_e": -0.57}, "emptiest_Mo_site_before_it_was_emptied": {"height_A": 1.19, "neighbours_A": {"Mo": [2.7, 2.71, 2.71, 2.71, 2.73, 2.73, 2.74, 2.77, 3.13, 3.14, 3.15, 3.16, 3.22]}, "next_atom_beyond_those_A": 3.79, "Voronoi_volume_A3": 15.8}, "nearest_atom_to_that_site_now_A": 2.65, "Si_to_that_A": 2.68, "over_the_lowest_form_eV": {"r²SCAN": 0.44}}, {"form": "I", "Si": {"height_A": 1.25, "neighbours_A": {"Mo": [2.66, 2.67, 2.67, 2.68, 2.73, 2.74, 2.8, 2.82, 2.99, 3.07, 3.09, 3.11, 3.16]}, "next_atom_beyond_those_A": 3.8, "Voronoi_volume_A3": 15.5, "from_the_nearest_Mo_site_A": 0.1, "Bader_charge_e": -0.56}, "emptiest_Mo_site_before_it_was_emptied": {"height_A": 1.19, "neighbours_A": {"Mo": [2.7, 2.71, 2.71, 2.71, 2.73, 2.73, 2.74, 2.77, 3.13, 3.14, 3.15, 3.16, 3.22]}, "next_atom_beyond_those_A": 3.79, "Voronoi_volume_A3": 15.8}, "nearest_atom_to_that_site_now_A": 2.52, "Si_to_that_A": 4.35, "over_the_lowest_form_eV": {"r²SCAN": 0.44}}, {"form": "J", "Si": {"height_A": 1.19, "neighbours_A": {"Mo": [2.69, 2.69, 2.71, 2.72, 2.74, 2.74, 2.76, 3.06, 3.11, 3.11, 3.12, 3.13]}, "next_atom_beyond_those_A": 3.79, "Voronoi_volume_A3": 17.5, "from_the_nearest_Mo_site_A": 0.06, "Bader_charge_e": -0.58}, "emptiest_Mo_site_before_it_was_emptied": {"height_A": 1.18, "neighbours_A": {"Mo": [2.7, 2.7, 2.7, 2.71, 2.73, 2.73, 2.75, 2.8, 3.12, 3.14, 3.14, 3.15, 3.16]}, "next_atom_beyond_those_A": 3.79, "Voronoi_volume_A3": 15.8}, "nearest_atom_to_that_site_now_A": 2.62, "Si_to_that_A": 2.7, "over_the_lowest_form_eV": {"r²SCAN": 0.49}}], "lowest_form_over_the_lowest_state_of_Si_here_eV": {"r²SCAN": 2.37, "PBEsol": 2.38, "RPBE": 2.16}, "main_hops": [{"hop": 1, "between_forms": ["F", "E"], "atoms_that_move_A": [["Si", 2.38]], "Si_at_the_top": {"height_A": 1.11, "neighbours_A": {"Mo": [2.57, 2.58, 2.63, 2.67, 2.67, 2.7, 2.96, 3.23, 3.24]}, "next_atom_beyond_those_A": 3.59, "Voronoi_volume_A3": 18.5, "Bader_charge_e": -0.44}, "top_over_its_two_ends_eV": {"r²SCAN": [0.21, 0.22]}, "top_over_the_lowest_form_eV": {"r²SCAN": 0.34}}, {"hop": 2, "between_forms": ["H", "J"], "atoms_that_move_A": [["Si", 2.67]], "Si_at_the_top": {"height_A": 0.04, "neighbours_A": {"Mo": [2.57, 2.58, 2.67, 2.68, 2.79, 2.84]}, "next_atom_beyond_those_A": 3.23, "Voronoi_volume_A3": 19.4, "Bader_charge_e": -0.39}, "top_over_its_two_ends_eV": {"r²SCAN": [0.59, 0.54]}, "top_over_the_lowest_form_eV": {"r²SCAN": 1.03}}, {"hop": 3, "between_forms": ["I", "E"], "atoms_that_move_A": [["Mo", 2.63]], "Mo_at_the_top": {"height_A": 1.14, "neighbours_A": {"Mo": [2.63, 2.66, 2.67, 2.68, 2.68, 2.69]}, "next_atom_beyond_those_A": 3.21, "Voronoi_volume_A3": 18.7, "Bader_charge_e": 0.09}, "top_over_its_two_ends_eV": {"r²SCAN": [0.88, 1.21]}, "top_over_the_lowest_form_eV": {"r²SCAN": 1.32}}, {"hop": 4, "between_forms": ["one that isn't listed", "one that isn't listed"], "atoms_that_move_A": [["Mo", 2.42]], "Mo_at_the_top": {"height_A": 0.12, "neighbours_A": {"Mo": [2.59, 2.63, 2.75, 2.76, 2.84, 3.12], "Si": [2.73]}, "next_atom_beyond_those_A": 3.31, "Voronoi_volume_A3": 19.4, "Bader_charge_e": 0.19}, "top_over_the_lowest_form_eV": {"r²SCAN": 1.34}}, {"hop": 5, "between_forms": ["one that isn't listed", "E"], "atoms_that_move_A": [["Mo", 2.42]], "Mo_at_the_top": {"height_A": 0.09, "neighbours_A": {"Mo": [2.58, 2.61, 2.72, 2.75, 2.76, 2.92], "Si": [3.14]}, "next_atom_beyond_those_A": 3.25, "Voronoi_volume_A3": 19.4, "Bader_charge_e": 0.17}, "top_over_the_lowest_form_eV": {"r²SCAN": 1.39}}, {"hop": 6, "between_forms": ["I", "B"], "atoms_that_move_A": [["Mo", 2.67]], "Mo_at_the_top": {"height_A": 1.13, "neighbours_A": {"Mo": [2.63, 2.64, 2.65, 2.79, 2.84, 2.84, 2.95, 3.1], "Si": [2.97]}, "next_atom_beyond_those_A": 3.51, "Voronoi_volume_A3": 18.7, "Bader_charge_e": 0.09}, "top_over_its_two_ends_eV": {"r²SCAN": [0.94, 1.38]}, "top_over_the_lowest_form_eV": {"r²SCAN": 1.39}}, {"hop": 7, "between_forms": ["D", "G"], "atoms_that_move_A": [["Mo", 2.42]], "Mo_at_the_top": {"height_A": 0.12, "neighbours_A": {"Mo": [2.59, 2.6, 2.73, 2.75, 2.76, 2.91], "Si": [3.14]}, "next_atom_beyond_those_A": 3.26, "Voronoi_volume_A3": 19.4, "Bader_charge_e": 0.16}, "top_over_its_two_ends_eV": {"r²SCAN": [1.29, 1.17]}, "top_over_the_lowest_form_eV": {"r²SCAN": 1.39}}], "lowest_route_along_[1-12]": {"hops_in_a_repeat": 23, "repeat_A": {"[1-12]": 7.72, "[1-1-1]": 2.73}, "highest_hop": 7, "migration_barrier_eV": {"r²SCAN": 1.39, "PBEsol": 1.31, "RPBE": 1.26}}, "lowest_route_along_[1-1-1]": {"hops_in_a_repeat": 5, "repeat_A": {"[1-12]": 0.0, "[1-1-1]": 2.73}, "highest_hop": 6, "migration_barrier_eV": {"r²SCAN": 1.39, "PBEsol": 1.31, "RPBE": 1.26}}}, {"defect": "Si as an interstitial, or on a site beside an interstitial Mo atom", "searched": {"PET-MAD": {"starts": 256, "forms": 139, "paths": 619}, "r²SCAN": {"forms": 16, "paths": 16, "further_tops_looked_at": 29}}, "forms": [{"form": "A", "Si": {"height_A": 0.36, "neighbours_A": {"Mo": [2.25, 2.28, 2.3, 2.38, 2.43, 2.48]}, "next_atom_beyond_those_A": 2.87, "Voronoi_volume_A3": 12.2, "from_the_nearest_Mo_site_A": 1.6, "Bader_charge_e": -0.29}, "over_the_lowest_form_eV": {"r²SCAN": 0.0}}, {"form": "B", "Si": {"height_A": 0.39, "neighbours_A": {"Mo": [2.25, 2.28, 2.3, 2.39, 2.42, 2.47]}, "next_atom_beyond_those_A": 2.87, "Voronoi_volume_A3": 12.1, "from_the_nearest_Mo_site_A": 1.6, "Bader_charge_e": -0.29}, "over_the_lowest_form_eV": {"r²SCAN": 0.03}}, {"form": "C", "Si": {"height_A": 2.62, "neighbours_A": {"Mo": [2.25, 2.28, 2.31, 2.39, 2.42, 2.47]}, "next_atom_beyond_those_A": 2.88, "Voronoi_volume_A3": 12.2, "from_the_nearest_Mo_site_A": 1.44, "Bader_charge_e": -0.3}, "host_atoms_well_off_their_sites": 5, "over_the_lowest_form_eV": {"r²SCAN": 0.04}}, {"form": "D", "Si": {"height_A": 0.41, "neighbours_A": {"Mo": [2.24, 2.28, 2.3, 2.41, 2.41, 2.48]}, "next_atom_beyond_those_A": 2.88, "Voronoi_volume_A3": 12.2, "from_the_nearest_Mo_site_A": 1.58, "Bader_charge_e": -0.29}, "over_the_lowest_form_eV": {"r²SCAN": 0.07}}, {"form": "E", "Si": {"height_A": 2.63, "neighbours_A": {"Mo": [2.24, 2.28, 2.3, 2.41, 2.41, 2.48]}, "next_atom_beyond_those_A": 2.87, "Voronoi_volume_A3": 12.2, "from_the_nearest_Mo_site_A": 1.45, "Bader_charge_e": -0.29}, "host_atoms_well_off_their_sites": 7, "over_the_lowest_form_eV": {"r²SCAN": 0.08}}, {"form": "F", "Si": {"height_A": 1.13, "neighbours_A": {"Mo": [2.24, 2.24, 2.35, 2.35, 2.36, 2.37]}, "next_atom_beyond_those_A": 3.51, "Voronoi_volume_A3": 12.4, "from_the_nearest_Mo_site_A": 1.56, "Bader_charge_e": -0.19}, "over_the_lowest_form_eV": {"r²SCAN": 0.86}}, {"form": "G", "Si": {"height_A": 1.81, "neighbours_A": {"Mo": [2.23, 2.27, 2.3, 2.38, 2.49, 2.5]}, "next_atom_beyond_those_A": 2.84, "Voronoi_volume_A3": 12.3, "from_the_nearest_Mo_site_A": 1.59, "Bader_charge_e": -0.22}, "host_atoms_well_off_their_sites": 4, "over_the_lowest_form_eV": {"r²SCAN": 0.96}}], "lowest_form_over_the_lowest_state_of_Si_here_eV": {"r²SCAN": 3.69, "PBEsol": 3.76, "RPBE": 3.4}, "main_hops": [{"hop": 1, "between_forms": ["F", "D"], "atoms_that_move_A": [["Si", 2.1]], "Si_at_the_top": {"height_A": 0.68, "neighbours_A": {"Mo": [2.24, 2.24, 2.29, 2.33]}, "next_atom_beyond_those_A": 2.68, "Voronoi_volume_A3": 13.1, "Bader_charge_e": 0.01}, "top_over_its_two_ends_eV": {"r²SCAN": [0.39, 1.17]}, "top_over_the_lowest_form_eV": {"r²SCAN": 1.25}}, {"hop": 2, "between_forms": ["one that isn't listed", "A"], "atoms_that_move_A": [["Si", 2.81], ["Mo", 1.27]], "Si_at_the_top": {"height_A": 0.66, "neighbours_A": {"Mo": [2.24, 2.24, 2.29, 2.34]}, "next_atom_beyond_those_A": 2.72, "Voronoi_volume_A3": 13.1, "Bader_charge_e": 0.02}, "top_over_the_lowest_form_eV": {"r²SCAN": 1.27}}, {"hop": 3, "between_forms": ["G", "E"], "atoms_that_move_A": [["Si", 1.85], ["Mo", 1.25]], "Si_at_the_top": {"height_A": 2.18, "neighbours_A": {"Mo": [2.2, 2.26, 2.27, 2.32, 2.51, 2.76, 2.8]}, "next_atom_beyond_those_A": 3.16, "Voronoi_volume_A3": 12.9, "Bader_charge_e": -0.0}, "top_over_its_two_ends_eV": {"r²SCAN": [0.78, 1.66]}, "top_over_the_lowest_form_eV": {"r²SCAN": 1.74}}], "lowest_route_along_[1-12]": {"hops_in_a_repeat": 5, "repeat_A": {"[1-12]": 7.72, "[1-1-1]": 0.0}, "highest_hop": 2, "migration_barrier_eV": {"r²SCAN": 1.27, "PBEsol": 1.29, "RPBE": 1.25}}, "lowest_route_along_[1-1-1]": {"highest_hop": 3, "migration_barrier_eV": {"r²SCAN": 1.74, "PBEsol": 1.73, "RPBE": 1.63}}}], "result": {"in the perfect crystal": {"carried_in_r²SCAN_by": "Si in place of Mo, with one Mo vacancy", "activation_energy_eV": {"r²SCAN": 4.24, "PBEsol": 4.07, "RPBE": 3.79}}, "along [1-12]": {"carried_in_r²SCAN_by": "Si in place of Mo, with one Mo vacancy", "activation_energy_eV": {"r²SCAN": 3.76, "PBEsol": 3.7, "RPBE": 3.42}}, "along [1-1-1]": {"carried_in_r²SCAN_by": "Si in place of Mo, with one Mo vacancy", "activation_energy_eV": {"r²SCAN": 3.76, "PBEsol": 3.7, "RPBE": 3.42}}, "segregation_energy_eV_negative_if_bound": {"r²SCAN": -0.13, "PBEsol": -0.1, "RPBE": -0.13}, "easiest_top_over_the_lowest_state_in_the_perfect_crystal_eV": {"r²SCAN": 3.62, "PBEsol": 3.59, "RPBE": 3.29}, "easiest_direction_less_the_perfect_crystal_eV": {"r²SCAN": -0.48, "PBEsol": -0.38, "RPBE": -0.36}, "agreement": "The methods agree on the sign. In r²SCAN, PBEsol and RPBE the activation energy is lower along the boundary. They span 0.12 eV, or 25% of the largest.", "with_the_segregation_energy_counted": {"about": "That difference plus the segregation energy is the change in the activation energy of the flux of Si, while it's dilute and in equilibrium with the perfect crystal. A strongly bound one soon fills its sites, and then gains less.", "easiest_direction_less_the_perfect_crystal_eV": {"r²SCAN": -0.61, "PBEsol": -0.48, "RPBE": -0.49}, "agreement": "The methods agree on the sign. In r²SCAN, PBEsol and RPBE that flux has a lower activation energy along the boundary. They span 0.13 eV, or 21% of the largest."}, "log10_rates": {"about": "The common logarithm of (kT/h) exp(−E/kT), per second, with that activation energy as E. The prefactor is assumed, and entropies and correlation are left out, so it may be off by a few powers of ten.", "at_100_C": {"easiest direction": {"r²SCAN": -37.9, "PBEsol": -37.1, "RPBE": -33.3, "spread": 4.6}, "perfect crystal": {"r²SCAN": -44.4, "PBEsol": -42.1, "RPBE": -38.3, "spread": 6.1}}, "at_400_C": {"easiest direction": {"r²SCAN": -15.0, "PBEsol": -14.6, "RPBE": -12.5, "spread": 2.5}, "perfect crystal": {"r²SCAN": -18.6, "PBEsol": -17.3, "RPBE": -15.2, "spread": 3.4}}}}, "structures": {"of": "Si in place of Mo, with one Mo vacancy, at the boundary, relaxed in r²SCAN", "cell_A": [[7.7178, 5.4573, 0.0], [-7.7178, 5.4573, 0.0], [-1.2939, -1.0299, 29.1011]], "boundary_at_z_A": 14.55, "symbols": "Mo Mo Mo Mo Mo Mo Mo Mo Mo Mo Mo Mo Mo Mo Mo Mo Mo Mo Mo Mo Mo Mo Mo Mo Mo Mo Mo Mo Mo Mo Mo Mo Mo Mo Mo Mo Mo Mo Mo Mo Mo Mo Mo Mo Mo Mo Mo Mo Mo Mo Mo Mo Mo Mo Mo Mo Mo Mo Mo Mo Mo Mo Mo Mo Mo Mo Mo Mo Mo Mo Mo Mo Mo Mo Mo Mo Mo Mo Mo Mo Mo Mo Mo Mo Mo Mo Mo Mo Mo Mo Mo Mo Mo Mo Mo Mo Mo Mo Mo Mo Mo Mo Mo Mo Mo Mo Mo Mo Mo Mo Mo Mo Mo Mo Mo Mo Mo Mo Mo Mo Mo Mo Mo Mo Mo Mo Mo Mo Mo Mo Mo Mo Mo Mo Mo Mo Mo Mo Mo Mo Mo Mo Mo Mo Mo Mo Mo Mo Mo Mo Mo Mo Mo Mo Si", "lowest_form_A": [[3.86, 1.38, 0.01], [6.44, 2.28, 0.08], [1.28, 0.44, 0.08], [3.84, 1.32, 26.81], [1.29, -0.52, 26.82], [6.42, 0.38, 26.88], [3.86, 4.11, 0.01], [6.44, 5.01, 0.08], [1.28, 3.16, 0.08], [3.84, 4.05, 26.81], [1.29, 2.2, 26.82], [6.42, 3.11, 26.88], [3.86, 6.83, 0.01], [6.44, 7.74, 0.08], [1.28, 5.89, 0.08], [3.84, 6.77, 26.81], [1.29, 4.93, 26.82], [6.42, 5.84, 26.88], [3.86, 9.56, 0.01], [6.44, 10.47, 0.08], [1.28, 8.62, 0.08], [3.84, 9.5, 26.81], [1.29, 7.66, 26.82], [6.42, 8.56, 26.88], [5.14, 0.46, 2.28], [2.58, 2.28, 2.28], [0.0, 1.37, 2.29], [3.86, 1.37, 4.51], [1.29, 0.45, 4.51], [6.43, 2.28, 4.52], [5.15, 0.47, 6.76], [0.0, 1.38, 6.75], [2.58, 2.28, 6.74], [1.29, 0.47, 8.98], [6.44, 2.28, 9.0], [3.86, 1.38, 9.0], [-0.0, 1.38, 11.2], [2.57, 2.3, 11.21], [5.14, 0.46, 11.21], [1.27, 0.5, 13.41], [3.86, 1.35, 13.44], [-0.01, 1.29, 15.68], [5.16, -0.54, 15.64], [2.58, 0.35, 15.75], [6.42, 0.38, 17.9], [1.27, -0.53, 17.93], [3.86, 1.27, 17.92], [-0.02, 1.29, 20.14], [2.56, 0.37, 20.14], [5.14, -0.53, 20.14], [1.27, -0.53, 22.38], [3.85, 1.3, 22.38], [6.42, 0.38, 22.38], [2.56, 0.39, 24.6], [-0.01, 1.3, 24.61], [5.14, -0.53, 24.61], [5.14, 3.18, 2.28], [2.58, 5.01, 2.28], [0.0, 4.09, 2.29], [3.86, 4.1, 4.51], [1.29, 3.19, 4.52], [6.43, 5.01, 4.51], [5.14, 3.19, 6.75], [0.0, 4.1, 6.75], [2.57, 5.02, 6.76], [1.29, 3.19, 8.97], [6.43, 5.02, 8.99], [3.86, 4.11, 9.0], [0.03, 4.13, 11.18], [2.58, 5.04, 11.22], [5.15, 3.2, 11.21], [6.45, 2.31, 13.39], [1.26, 3.28, 13.38], [3.86, 4.11, 13.44], [-0.04, 4.01, 15.66], [5.11, 2.22, 15.74], [2.56, 3.08, 15.73], [6.42, 3.09, 17.92], [1.26, 2.2, 17.92], [3.82, 4.02, 17.92], [-0.02, 4.02, 20.13], [2.56, 3.1, 20.14], [5.13, 2.2, 20.14], [1.27, 2.2, 22.38], [3.85, 4.02, 22.38], [6.42, 3.11, 22.38], [2.56, 3.12, 24.6], [-0.01, 4.03, 24.61], [5.14, 2.2, 24.61], [5.14, 5.91, 2.28], [2.58, 7.74, 2.28], [-0.0, 6.82, 2.29], [3.86, 6.83, 4.51], [1.29, 5.92, 4.51], [6.43, 7.74, 4.52], [5.14, 5.92, 6.75], [0.0, 6.83, 6.76], [2.58, 7.74, 6.75], [1.29, 5.92, 8.98], [6.44, 7.75, 8.98], [3.87, 6.85, 8.99], [-0.0, 6.8, 11.26], [2.55, 7.73, 11.23], [5.14, 5.93, 11.21], [6.44, 5.08, 13.4], [3.84, 6.8, 13.47], [-0.02, 6.74, 15.59], [5.1, 4.92, 15.74], [2.51, 5.81, 15.61], [6.41, 5.83, 17.92], [1.27, 4.93, 17.89], [3.83, 6.74, 17.91], [-0.02, 6.74, 20.13], [2.55, 5.84, 20.14], [5.13, 4.93, 20.14], [1.27, 4.93, 22.38], [3.85, 6.75, 22.38], [6.42, 5.84, 22.38], [2.56, 5.85, 24.6], [-0.01, 6.76, 24.61], [5.14, 4.93, 24.61], [5.14, 8.64, 2.28], [2.57, 10.47, 2.28], [0.0, 9.55, 2.29], [3.86, 9.56, 4.51], [1.29, 8.64, 4.52], [6.43, 10.47, 4.52], [5.14, 8.65, 6.74], [0.0, 9.56, 6.76], [2.58, 10.47, 6.76], [1.28, 8.64, 8.99], [6.42, 10.47, 8.97], [3.85, 9.56, 8.99], [0.0, 9.58, 11.21], [2.56, 10.49, 11.21], [5.15, 8.68, 11.23], [6.45, 7.83, 13.38], [1.26, 8.62, 13.38], [3.87, 9.56, 13.45], [-0.02, 9.48, 15.67], [5.1, 7.62, 15.71], [2.57, 8.54, 15.72], [6.42, 8.56, 17.91], [1.26, 7.65, 17.89], [3.86, 9.46, 17.92], [-0.01, 9.47, 20.14], [2.56, 8.56, 20.15], [5.13, 7.66, 20.15], [1.27, 7.66, 22.38], [3.85, 9.48, 22.38], [6.42, 8.57, 22.39], [2.56, 8.57, 24.6], [-0.01, 9.49, 24.61], [5.14, 7.66, 24.61], [6.64, -0.34, 13.36]], "top_of_the_easiest_route_A": [[3.86, 1.38, 0.01], [6.44, 2.28, 0.08], [1.28, 0.44, 0.08], [3.84, 1.32, 26.81], [1.29, -0.52, 26.82], [6.42, 0.38, 26.88], [3.86, 4.11, 0.01], [6.44, 5.01, 0.08], [1.28, 3.16, 0.08], [3.84, 4.05, 26.81], [1.29, 2.2, 26.82], [6.42, 3.11, 26.88], [3.86, 6.83, 0.01], [6.44, 7.74, 0.08], [1.28, 5.89, 0.08], [3.84, 6.77, 26.81], [1.29, 4.93, 26.82], [6.42, 5.84, 26.88], [3.86, 9.56, 0.01], [6.44, 10.47, 0.08], [1.28, 8.62, 0.08], [3.84, 9.5, 26.81], [1.29, 7.66, 26.82], [6.42, 8.56, 26.88], [5.14, 0.48, 2.28], [2.57, 2.3, 2.28], [-0.01, 1.39, 2.29], [3.85, 1.41, 4.51], [1.27, 0.5, 4.51], [6.42, 2.32, 4.52], [5.12, 0.52, 6.75], [-0.02, 1.43, 6.75], [2.55, 2.34, 6.75], [1.26, 0.55, 8.98], [6.41, 2.37, 8.98], [3.83, 1.45, 8.99], [-0.04, 1.48, 11.22], [2.54, 2.38, 11.22], [5.12, 0.57, 11.21], [6.4, -0.27, 13.43], [1.25, 0.58, 13.5], [3.8, 1.47, 13.44], [-0.09, 1.33, 15.68], [5.13, -1.46, 15.68], [6.4, 0.28, 17.91], [1.25, -0.59, 17.92], [3.86, 1.17, 17.92], [-0.02, 1.23, 20.15], [2.55, 0.32, 20.16], [5.13, -0.59, 20.16], [1.27, -0.57, 22.38], [3.85, 1.26, 22.38], [6.42, 0.34, 22.38], [2.56, 0.37, 24.6], [-0.01, 1.28, 24.61], [5.14, -0.55, 24.61], [5.14, 3.21, 2.28], [2.57, 5.03, 2.28], [-0.01, 4.12, 2.29], [3.85, 4.14, 4.51], [1.27, 3.23, 4.52], [6.42, 5.05, 4.52], [5.12, 3.25, 6.75], [-0.02, 4.16, 6.75], [2.56, 5.07, 6.75], [1.26, 3.27, 8.99], [6.4, 5.1, 8.99], [3.83, 4.18, 8.99], [-0.04, 4.2, 11.22], [2.55, 5.12, 11.22], [5.11, 3.29, 11.2], [6.4, 2.44, 13.41], [1.24, 3.31, 13.4], [3.83, 4.22, 13.45], [0.06, 3.99, 15.71], [5.1, 2.05, 15.73], [2.56, 2.91, 15.73], [6.41, 3.02, 17.92], [1.27, 2.1, 17.92], [3.84, 3.93, 17.93], [-0.01, 3.96, 20.14], [2.56, 3.04, 20.14], [5.13, 2.14, 20.15], [1.27, 2.16, 22.38], [3.84, 3.98, 22.38], [6.42, 3.07, 22.39], [2.56, 3.1, 24.6], [-0.01, 4.01, 24.61], [5.14, 2.18, 24.61], [5.14, 5.94, 2.28], [2.57, 7.76, 2.28], [-0.01, 6.84, 2.29], [3.85, 6.87, 4.51], [1.28, 5.96, 4.51], [6.42, 7.78, 4.52], [5.12, 5.98, 6.75], [-0.02, 6.89, 6.75], [2.56, 7.8, 6.75], [1.26, 6.0, 8.99], [6.4, 7.82, 8.99], [3.84, 6.91, 8.99], [-0.03, 6.93, 11.21], [2.56, 7.84, 11.22], [5.11, 6.03, 11.23], [6.41, 5.14, 13.39], [1.26, 6.04, 13.43], [3.86, 6.96, 13.53], [-0.06, 6.67, 15.71], [5.12, 4.82, 15.74], [2.58, 5.69, 15.76], [6.39, 5.77, 17.92], [1.28, 4.86, 17.95], [3.87, 6.68, 17.89], [-0.02, 6.69, 20.14], [2.56, 5.78, 20.14], [5.13, 4.87, 20.14], [1.27, 4.89, 22.38], [3.85, 6.72, 22.38], [6.42, 5.8, 22.38], [2.56, 5.83, 24.6], [-0.01, 6.74, 24.62], [5.14, 4.91, 24.62], [5.14, 8.66, 2.28], [2.57, 10.49, 2.28], [-0.01, 9.57, 2.29], [3.84, 9.6, 4.51], [1.27, 8.68, 4.51], [6.42, 10.51, 4.51], [5.13, 8.71, 6.75], [-0.02, 9.62, 6.75], [2.56, 10.53, 6.75], [1.26, 8.73, 8.98], [6.4, 10.55, 8.99], [3.83, 9.64, 8.99], [-0.03, 9.67, 11.2], [2.53, 10.56, 11.21], [5.12, 8.76, 11.24], [6.36, 7.87, 13.51], [1.24, 8.75, 13.4], [3.79, 9.72, 13.43], [-0.03, 9.46, 15.7], [2.5, 8.38, 15.71], [6.43, 8.5, 17.95], [1.25, 7.57, 17.93], [3.79, 9.38, 17.94], [-0.02, 9.42, 20.13], [2.55, 8.51, 20.14], [5.12, 7.61, 20.14], [1.27, 7.62, 22.38], [3.85, 9.44, 22.38], [6.42, 8.53, 22.39], [2.56, 8.55, 24.6], [-0.01, 9.46, 24.61], [5.14, 7.64, 24.61], [2.66, 0.18, 15.74]]}, "run_times": ["search for forms and paths on the learned potential PET-MAD, 26 runs (127 to 157 atoms): 2 to 3,195 s each on 8 vCPUs (AMD EPYC, Intel Xeon).", "search for forms and paths on the learned potential PET-MAD, 2 runs (155 to 157 atoms): 2,487 to 9,635 s each on 16 vCPUs (AMD EPYC).", "force constants on the learned potential PET-MAD, from which DFT's optimiser starts, 27 runs (155 to 157 atoms): 51 to 205 s each on 8 vCPUs (AMD EPYC, Intel Xeon).", "r²SCAN relaxations of forms, paths and saddles in the DFT code, 35 runs (155 to 157 atoms): 15 to 329 s each on one H100.", "r²SCAN single point, with a search for lower electronic states, in the DFT code, 34 runs (127 to 157 atoms): 33 to 70 s each on one H100.", "PBEsol stresses of the perfect crystal, for its lattice, in the DFT code (1 atoms): 5 s on 16 vCPUs (AMD EPYC).", "PBEsol single point, with a search for lower electronic states, in the DFT code, 15 runs (127 to 157 atoms): 23 to 38 s each on one H100.", "RPBE stresses of the perfect crystal, for its lattice, in the DFT code (1 atoms): 4 s on 16 vCPUs (AMD EPYC).", "RPBE single point, with a search for lower electronic states, in the DFT code, 14 runs (127 to 157 atoms): 15 to 37 s each on one H100.", "r²SCAN single point, with a search for lower electronic states, in the DFT code (156 atoms): 59 s on one H200.", "RPBE single point, with a search for lower electronic states, in the DFT code (156 atoms): 25 s on one H200.", "r²SCAN relaxations of forms, paths and saddles in the DFT code, 5 runs (127 to 128 atoms): 366 to 999 s each on 8 vCPUs (AMD EPYC, Intel Xeon).", "r²SCAN single point, with a search for lower electronic states, in the DFT code (128 atoms): 265 s on 16 vCPUs (AMD EPYC).", "PBEsol single point, with a search for lower electronic states, in the DFT code (128 atoms): 143 s on 16 vCPUs (AMD EPYC).", "RPBE single point, with a search for lower electronic states, in the DFT code (128 atoms): 108 s on 16 vCPUs (AMD EPYC)."]}